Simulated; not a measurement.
{"material": "Pmc2₁ InGaN₂(100) [wurtzite (11-20)] on Pbam Bi₂Al₄O₉(100)", "family": "junctions of semiconductors and insulators", "design": {"substrate": "Bi2Al4O9", "film": "InGaN2", "fit": 1}, "method": "One abrupt interface between two stoichiometric slabs in vacuum, at 0 K, with the film strained to the substrate. Indices are on the axes of each space group's standard setting. Each crystal was relaxed beforehand in r²SCAN+rVV10 in VASP. The learned potential PET-MAD ranked its faces and endings, and with D3 chose the arrangement, and but for magnetic metals and some other magnets set the film's thinning and inner displacements and each slab's far face, which DFT holds as they are. r²SCAN+rVV10 in our DFT code (PAW, 480 eV, dipole correction) relaxed up to 6 Å on each side of the interface, and the same atoms of each slab alone, for up to three pairs of endings. The values are those of the pair with the highest work of separation less the cost of its two cuts, which is the potential's less what the bare slabs gain in DFT. Band edges are those of the unstrained bulk crystals in HSE06, plus any spin–orbit shift from r²SCAN in VASP, lined up by the atoms' potentials in each slab's middle, and followed to the interface along any field there.", "check_against_measurements": {"summary": "The valence offsets were compared with published measurements on 103 pairs, whatever face was measured, and the conduction offsets on 40, many of them derived from measured gaps. They were 0.91 and 0.93 eV off (root mean square). Half of the valence offsets were within 0.38 eV, but 19 missed by over 1 eV, and the worst by 3.9 eV. Sorted afterwards, those with a face that is said to be made neutral by a partly filled plane, or with a warning of a field, did no better than predicting no change, and those with a gap of over 6 eV were about 1.2 eV off. The work and the dipole are unchecked. About a fifth of the library was added after this comparison: most of its magnets, ordered alloys and semimetals, every crystal of over 24 atoms, and those with Pr, Nd or a noble gas.", "properties": {"valence offset": {"bar": "missed, with a mean error in a change of 0.92 eV, against a bar of 0.35 and 1.76 for predicting no change", "least_change_taken_as_resolved": "0.95 eV"}, "conduction offset": {"bar": "missed, with a mean error in a change of 0.70 eV, against a bar of 0.35 and 1.42 for predicting no change", "least_change_taken_as_resolved": "0.95 eV"}}}, "warnings": ["Under this face, InGaN₂'s ordered cell has planes with unlike shares of In and Ga, where a random alloy's are alike. So its bare levels and the values belong to this ordering and ending, and needn't be the alloy's.", "Only those faces of Bi₂Al₄O₉ that have small cells were tried, so it may have one of lower energy.", "InGaN₂ is a small ordered cell, which stands for a crystal whose mixed atoms are usually disordered. Its gap and band edges may differ from a random one's by a few tenths of an eV.", "Nothing tests how far the two crystals would react in time, or whether this interface could be grown. Other faces, endings or oxygen contents can give very different values."], "substrate": {"formula": "Bi2Al4O9", "space_group": "Pbam", "lattice_lengths_A": [7.695, 8.102, 5.677], "face": "(100)", "cells_in_the_ending": 1, "outer_planes_before_relaxing": "Bi, AlO₄ at 1.5 Å, Al₂O at 2.6 Å", "on_the_relaxed_bare_face": "each element's outermost atom lies at a depth of 0.0 Å for Bi, 1.2 Å for O and 2.1 Å for Al", "hse06_gap_eV": 3.86, "r2scan_rvv10_gap_without_spin_orbit_coupling_eV": 3.17, "spin_orbit_coupling_included": true, "bare_ionisation_energy_eV": 5.73, "bare_electron_affinity_eV": 1.87}, "film": {"formula": "InGaN2", "space_group": "Pmc2_1", "lattice_lengths_A": [3.341, 5.848, 5.45], "face": "(100)", "cells_in_the_ending": 1, "outer_planes_before_relaxing": "In₂N₂, Ga₂N₂ at 1.7 Å", "on_the_relaxed_bare_face": "each element's outermost atom lies at a depth of 0.0 Å for N, 0.1 Å for In and 1.7 Å for Ga", "note": "The lattice lengths are the unstrained crystal's, and the bare levels the strained film's.", "hse06_gap_eV": 1.59, "r2scan_rvv10_gap_without_spin_orbit_coupling_eV": 0.82, "spin_orbit_coupling_included": true, "bare_ionisation_energy_eV": 5.42, "bare_electron_affinity_eV": 3.83}, "fit": "3 cells of InGaN₂(100) on 2 of Bi₂Al₄O₉(100), with [010] along [001], in 92.0 Å² and 318 atoms; the film is strained by −0.9% and −2.9% in the plane and +1.8% along its normal", "values": {"valence_offset_eV": 1.24, "conduction_offset_eV": -1.03, "work_of_separation_J_per_m2": 0.78, "shortest_distance_across_A": 2.22, "interface_dipole_eV": 0.92, "alignment": "straddling (type I), with the lower conduction edge in InGaN₂ and the higher valence edge in InGaN₂"}, "standard_errors": {}, "definitions": {"valence_offset_eV": "The film's valence edge less the substrate's.", "conduction_offset_eV": "The film's conduction edge less the substrate's.", "work_of_separation_J_per_m2": "The energy to part the interface into two relaxed slabs, with the film still strained.", "shortest_distance_across_A": "The shortest distance between an atom of the substrate and one of the film.", "interface_dipole_eV": "How far joining raises the film's levels against the substrate's, from where a common vacuum level puts them."}, "search": ["the learned potential PET-MAD, with D3's dispersion, relaxed 32 placings of 2 pairs of endings, and has a work of separation of 0.77 J/m² for this one", "Bi₂Al₄O₉ ends, before relaxing and in one cell of its face, in Bi, AlO₄ at 1.5 Å, Al₂O at 2.6 Å", "InGaN₂ ends, before relaxing and in one cell of its face, in In₂N₂, Ga₂N₂ at 1.7 Å", "InGaN₂'s indices are on its ordered cell's axes, and its (100) is the (11-20) face of its parent wurtzite"], "other_endings": ["in the same DFT with InGaN₂ ending in Ga₂N₂, In₂N₂ at 1.7 Å, which ranks 0.09 J/m² behind: valence offset +1.19 eV, conduction offset −1.08 eV, dipole +2.17 eV and work of separation 0.70 J/m², with a bare ionisation energy of 6.72 eV for InGaN₂ and Ga–O nearest across (its joined cell's furthest atom, of Ga, moved 1.43 Å; less sure, for a rearranged joined cell)"], "bonding": "shortest distance across 2.22 Å (In–O, the film's atom first); contacts within 1.17 times their covalent radii and 0.7 Å of both atoms' shortest: In–O 4.3 per nm² at 2.22–2.23 Å, N–Bi 2.2 per nm² at 2.29 Å", "structure": {"cell_A": [[5.677, 0.0, 0.0], [0.0, 16.203, 0.0], [0.0, 0.0, 57.6]], "symbols": "Bi Al O O O O Al Al O O O O O Al Bi Bi Al O O O O Al Al O O O O O Al Bi Bi Al O O O O Al Al O O O O O Al Bi Bi Al O O O O Al Al O O O O O Al Bi Bi Al O O O O Al Al O O O O O Al Bi Bi Al O O O O Al Al O O O O O Al Bi Bi Al O O O O Al Al O O O O O Al Bi Bi Al O O O O Al Al O O O O O Al Bi Bi Al O O O O Al Al O O O O O Al Bi Bi Al O O O O Al Al O O O O O Al Bi Ga Ga N N In In N N Ga Ga N N In In N N Ga Ga N N In In N N Ga Ga N N In In N N Ga Ga N N In In N N Ga Ga N N In In N N Ga Ga N N In In N N Ga Ga N N In In N N Ga Ga N N In In N N Ga Ga N N In In N N Ga Ga N N In In N N Ga Ga N N In In N N Ga Ga N N In In N N Ga Ga N N In In N N Ga Ga N N In In N N Ga Ga N N In In N N Ga Ga N N In In N N Ga Ga N N In In N N Ga Ga N N In In N N Ga Ga N N In In N N Ga Ga N N In In N N", "substrate_atoms": 150, "positions_from_the_learned_potential_A": [[0.0, 1.06, 6.93], [2.84, 2.26, 9.02], [0.0, 7.5, 8.14], [2.84, 7.45, 8.34], [1.37, 1.79, 8.25], [4.3, 1.78, 8.26], [4.24, 15.93, 9.3], [1.44, 15.93, 9.31], [2.84, 3.84, 9.65], [4.23, 6.4, 10.45], [1.45, 6.4, 10.45], [2.83, 0.95, 10.35], [5.68, 0.48, 10.38], [2.84, 5.3, 10.57], [5.68, 2.69, 10.7], [5.68, 6.75, 11.97], [2.84, 1.32, 12.12], [0.0, 4.59, 12.16], [2.84, 4.76, 12.24], [4.27, 2.36, 12.29], [1.41, 2.36, 12.3], [1.48, 4.05, 13.26], [4.2, 4.05, 13.26], [2.84, 0.0, 13.26], [1.42, 5.72, 14.23], [4.26, 5.72, 14.23], [2.84, 3.34, 14.32], [0.0, 3.5, 14.36], [2.84, 6.79, 14.41], [0.0, 1.34, 14.55], [0.0, 5.39, 15.82], [2.84, 2.74, 15.96], [0.0, 7.55, 16.01], [2.84, 7.4, 16.05], [1.42, 1.67, 16.13], [4.26, 1.67, 16.13], [4.2, 0.0, 17.11], [1.48, 0.0, 17.11], [2.84, 4.05, 17.11], [4.26, 6.43, 18.08], [1.42, 6.43, 18.08], [2.84, 0.71, 18.17], [0.0, 0.55, 18.21], [2.84, 5.36, 18.25], [0.0, 2.71, 18.39], [0.0, 6.76, 19.67], [2.84, 1.31, 19.81], [0.0, 4.61, 19.85], [2.84, 4.76, 19.9], [4.26, 2.38, 19.98], [1.42, 2.38, 19.98], [1.48, 4.05, 20.96], [4.2, 4.05, 20.96], [2.84, 0.0, 20.96], [1.37, 5.74, 21.86], [4.22, 5.74, 21.99], [2.82, 3.33, 21.96], [5.67, 3.51, 22.06], [2.77, 6.78, 22.11], [0.01, 1.34, 22.2], [5.67, 5.4, 23.52], [2.8, 2.79, 23.6], [0.04, 7.63, 23.71], [2.59, 7.12, 23.92], [1.47, 1.61, 23.77], [4.2, 1.73, 23.74], [4.18, 0.32, 24.81], [1.3, 0.13, 24.89], [2.85, 4.2, 24.57], [4.4, 6.4, 25.53], [1.55, 5.81, 26.47], [2.74, 0.56, 25.93], [5.53, 0.54, 25.99], [2.81, 5.76, 25.22], [5.59, 6.95, 27.37], [0.0, 9.17, 6.93], [2.84, 10.36, 9.02], [0.0, 15.6, 8.14], [2.84, 15.55, 8.34], [1.37, 9.89, 8.25], [4.3, 9.88, 8.26], [4.24, 7.83, 9.3], [1.44, 7.83, 9.31], [2.84, 11.94, 9.65], [4.23, 14.5, 10.45], [1.45, 14.5, 10.45], [2.83, 9.05, 10.35], [5.68, 8.58, 10.38], [2.84, 13.4, 10.57], [5.68, 10.79, 10.7], [5.68, 14.85, 11.97], [2.84, 9.42, 12.12], [0.0, 12.69, 12.16], [2.84, 12.86, 12.24], [4.27, 10.46, 12.29], [1.41, 10.46, 12.3], [1.48, 12.15, 13.26], [4.2, 12.15, 13.26], [2.84, 8.1, 13.26], [1.42, 13.82, 14.23], [4.26, 13.82, 14.23], [2.84, 11.45, 14.32], [0.0, 11.6, 14.36], [2.84, 14.89, 14.41], [0.0, 9.44, 14.55], [0.0, 13.49, 15.82], [2.84, 10.84, 15.96], [0.0, 15.65, 16.01], [2.84, 15.5, 16.05], [1.42, 9.77, 16.13], [4.26, 9.77, 16.13], [4.2, 8.1, 17.11], [1.48, 8.1, 17.11], [2.84, 12.15, 17.11], [4.26, 14.53, 18.08], [1.42, 14.53, 18.08], [2.84, 8.81, 18.17], [0.0, 8.66, 18.21], [2.84, 13.47, 18.25], [0.0, 10.82, 18.39], [0.0, 14.87, 19.67], [2.84, 9.41, 19.81], [0.0, 12.71, 19.85], [2.84, 12.86, 19.9], [4.26, 10.48, 19.98], [1.42, 10.48, 19.98], [1.48, 12.15, 20.96], [4.2, 12.15, 20.96], [2.84, 8.1, 20.96], [1.46, 13.84, 21.99], [4.3, 13.84, 21.87], [2.85, 11.43, 21.96], [0.01, 11.61, 22.07], [2.9, 14.88, 22.11], [5.67, 9.45, 22.2], [0.0, 13.5, 23.52], [2.89, 10.89, 23.6], [5.64, 15.73, 23.71], [3.09, 15.22, 23.92], [1.48, 9.83, 23.74], [4.21, 9.71, 23.77], [4.38, 8.23, 24.89], [1.5, 8.42, 24.81], [2.85, 12.3, 24.57], [4.14, 13.92, 26.47], [1.28, 14.5, 25.54], [2.94, 8.66, 25.94], [0.16, 8.65, 25.99], [2.87, 13.87, 25.22], [0.1, 15.06, 27.38], [0.7, 8.36, 50.34], [4.97, 5.66, 50.34], [0.87, 10.16, 50.67], [4.8, 7.46, 50.67], [1.88, 5.55, 48.97], [3.79, 8.25, 48.97], [1.75, 7.71, 48.86], [3.92, 10.41, 48.86], [0.9, 8.28, 47.17], [4.77, 5.58, 47.17], [0.85, 10.21, 47.22], [4.81, 7.51, 47.22], [1.84, 5.57, 45.51], [3.83, 8.28, 45.51], [1.77, 7.73, 45.51], [3.9, 10.43, 45.51], [0.92, 8.27, 43.81], [4.75, 5.58, 43.81], [0.83, 10.2, 43.81], [4.84, 7.51, 43.81], [1.84, 5.57, 42.11], [3.83, 8.28, 42.11], [1.77, 7.73, 42.11], [3.9, 10.43, 42.11], [0.92, 8.27, 40.41], [4.75, 5.58, 40.41], [0.83, 10.2, 40.41], [4.84, 7.51, 40.41], [1.84, 5.57, 38.71], [3.83, 8.28, 38.71], [1.77, 7.73, 38.71], [3.9, 10.43, 38.71], [0.92, 8.27, 37.01], [4.75, 5.58, 37.01], [0.83, 10.2, 37.01], [4.84, 7.51, 37.01], [1.84, 5.57, 35.31], [3.83, 8.28, 35.31], [1.77, 7.73, 35.31], [3.9, 10.43, 35.31], [0.92, 8.27, 33.61], [4.75, 5.58, 33.61], [0.83, 10.2, 33.61], [4.84, 7.51, 33.61], [1.89, 5.57, 31.93], [3.81, 8.25, 31.86], [1.74, 7.72, 31.94], [3.83, 10.41, 31.97], [0.83, 8.21, 30.28], [4.86, 5.6, 30.26], [0.65, 10.15, 30.2], [4.73, 7.53, 30.09], [2.2, 5.36, 28.55], [3.3, 8.66, 28.12], [1.71, 7.49, 28.73], [3.61, 10.66, 28.6], [0.7, 13.77, 50.34], [4.97, 11.06, 50.34], [0.87, 15.56, 50.67], [4.8, 12.86, 50.67], [1.88, 10.95, 48.97], [3.79, 13.65, 48.97], [1.75, 13.11, 48.86], [3.92, 15.81, 48.86], [0.9, 13.68, 47.17], [4.77, 10.98, 47.17], [0.85, 15.61, 47.22], [4.81, 12.91, 47.22], [1.84, 10.97, 45.51], [3.83, 13.68, 45.51], [1.77, 13.13, 45.51], [3.9, 15.84, 45.51], [0.92, 13.67, 43.81], [4.75, 10.98, 43.81], [0.83, 15.6, 43.81], [4.84, 12.91, 43.81], [1.84, 10.97, 42.11], [3.83, 13.68, 42.11], [1.77, 13.13, 42.11], [3.9, 15.84, 42.11], [0.92, 13.67, 40.41], [4.75, 10.98, 40.41], [0.83, 15.6, 40.41], [4.84, 12.91, 40.41], [1.84, 10.97, 38.71], [3.83, 13.68, 38.71], [1.77, 13.13, 38.71], [3.9, 15.84, 38.71], [0.92, 13.67, 37.01], [4.75, 10.98, 37.01], [0.83, 15.6, 37.01], [4.84, 12.91, 37.01], [1.84, 10.97, 35.31], [3.83, 13.68, 35.31], [1.77, 13.13, 35.31], [3.9, 15.84, 35.31], [0.92, 13.67, 33.61], [4.75, 10.98, 33.61], [0.83, 15.6, 33.61], [4.84, 12.91, 33.61], [1.77, 10.95, 31.88], [3.78, 13.67, 31.93], [1.71, 13.11, 31.9], [3.93, 15.82, 31.94], [0.81, 13.71, 30.26], [4.56, 10.95, 30.26], [0.94, 15.63, 30.09], [4.72, 12.88, 30.2], [1.53, 11.09, 28.57], [3.48, 13.46, 28.55], [1.41, 13.14, 28.48], [3.97, 15.59, 28.73], [0.7, 2.96, 50.34], [4.97, 0.26, 50.34], [0.87, 4.76, 50.67], [4.8, 2.06, 50.67], [1.88, 0.15, 48.97], [3.79, 2.85, 48.97], [1.75, 2.31, 48.86], [3.92, 5.0, 48.86], [0.9, 2.88, 47.17], [4.77, 0.18, 47.17], [0.85, 4.81, 47.22], [4.81, 2.11, 47.22], [1.84, 0.17, 45.51], [3.83, 2.88, 45.51], [1.77, 2.33, 45.51], [3.9, 5.03, 45.51], [0.92, 2.87, 43.81], [4.75, 0.18, 43.81], [0.83, 4.8, 43.81], [4.84, 2.1, 43.81], [1.84, 0.17, 42.11], [3.83, 2.88, 42.11], [1.77, 2.33, 42.11], [3.9, 5.03, 42.11], [0.92, 2.87, 40.41], [4.75, 0.18, 40.41], [0.83, 4.8, 40.41], [4.84, 2.1, 40.41], [1.84, 0.17, 38.71], [3.83, 2.88, 38.71], [1.77, 2.33, 38.71], [3.9, 5.03, 38.71], [0.92, 2.87, 37.01], [4.75, 0.18, 37.01], [0.83, 4.8, 37.01], [4.84, 2.1, 37.01], [1.84, 0.17, 35.31], [3.83, 2.88, 35.31], [1.77, 2.33, 35.31], [3.9, 5.03, 35.31], [0.92, 2.87, 33.61], [4.75, 0.18, 33.61], [0.83, 4.8, 33.61], [4.84, 2.1, 33.61], [1.86, 0.15, 31.86], [3.91, 2.85, 31.88], [1.85, 2.31, 31.97], [3.96, 5.01, 31.9], [1.12, 2.84, 30.26], [4.84, 0.11, 30.28], [0.95, 4.78, 30.2], [5.03, 2.05, 30.2], [2.39, 0.57, 28.1], [4.15, 2.99, 28.57], [2.06, 2.56, 28.59], [4.27, 5.04, 28.48]], "relaxed_positions_A": [[0.0, 1.06, 6.93], [2.84, 2.26, 9.02], [0.0, 7.5, 8.14], [2.84, 7.45, 8.34], [1.37, 1.79, 8.25], [4.3, 1.78, 8.26], [4.24, 15.93, 9.3], [1.44, 15.93, 9.31], [2.84, 3.84, 9.65], [4.23, 6.4, 10.45], [1.45, 6.4, 10.45], [2.83, 0.95, 10.35], [5.68, 0.48, 10.38], [2.84, 5.3, 10.57], [5.68, 2.69, 10.7], [5.68, 6.75, 11.97], [2.84, 1.32, 12.12], [0.0, 4.59, 12.16], [2.84, 4.76, 12.24], [4.27, 2.36, 12.29], [1.41, 2.36, 12.3], [1.48, 4.05, 13.26], [4.2, 4.05, 13.26], [2.84, 0.0, 13.26], [1.42, 5.72, 14.23], [4.26, 5.72, 14.23], [2.84, 3.34, 14.32], [0.0, 3.5, 14.36], [2.84, 6.79, 14.41], [0.0, 1.34, 14.55], [0.0, 5.39, 15.82], [2.84, 2.74, 15.96], [0.0, 7.55, 16.01], [2.84, 7.4, 16.05], [1.42, 1.67, 16.13], [4.26, 1.67, 16.13], [4.2, 0.0, 17.11], [1.48, 0.0, 17.11], [2.84, 4.05, 17.11], [4.26, 6.43, 18.08], [1.42, 6.43, 18.08], [2.84, 0.71, 18.17], [0.0, 0.55, 18.21], [2.84, 5.36, 18.25], [0.0, 2.71, 18.39], [0.0, 6.76, 19.67], [2.84, 1.31, 19.81], [0.0, 4.61, 19.85], [2.84, 4.76, 19.9], [4.26, 2.38, 19.98], [1.42, 2.38, 19.98], [1.48, 4.05, 20.96], [4.2, 4.05, 20.96], [2.84, 0.0, 20.96], [1.36, 5.74, 21.86], [4.22, 5.74, 21.99], [2.82, 3.33, 21.96], [5.67, 3.51, 22.07], [2.77, 6.77, 22.11], [0.01, 1.35, 22.22], [5.66, 5.41, 23.54], [2.8, 2.79, 23.6], [0.03, 7.63, 23.71], [2.57, 7.11, 23.92], [1.48, 1.6, 23.77], [4.2, 1.73, 23.74], [4.17, 0.32, 24.82], [1.29, 0.13, 24.91], [2.86, 4.2, 24.56], [4.4, 6.4, 25.52], [1.54, 5.81, 26.46], [2.74, 0.55, 25.94], [5.52, 0.56, 25.99], [2.81, 5.76, 25.23], [5.6, 6.97, 27.4], [0.0, 9.17, 6.93], [2.84, 10.36, 9.02], [0.0, 15.6, 8.14], [2.84, 15.55, 8.34], [1.37, 9.89, 8.25], [4.3, 9.88, 8.26], [4.24, 7.83, 9.3], [1.44, 7.83, 9.31], [2.84, 11.94, 9.65], [4.23, 14.5, 10.45], [1.45, 14.5, 10.45], [2.83, 9.05, 10.35], [5.68, 8.58, 10.38], [2.84, 13.4, 10.57], [5.68, 10.79, 10.7], [5.68, 14.85, 11.97], [2.84, 9.42, 12.12], [0.0, 12.69, 12.16], [2.84, 12.86, 12.24], [4.27, 10.46, 12.29], [1.41, 10.46, 12.3], [1.48, 12.15, 13.26], [4.2, 12.15, 13.26], [2.84, 8.1, 13.26], [1.42, 13.82, 14.23], [4.26, 13.82, 14.23], [2.84, 11.45, 14.32], [0.0, 11.6, 14.36], [2.84, 14.89, 14.41], [0.0, 9.44, 14.55], [0.0, 13.49, 15.82], [2.84, 10.84, 15.96], [0.0, 15.65, 16.01], [2.84, 15.5, 16.05], [1.42, 9.77, 16.13], [4.26, 9.77, 16.13], [4.2, 8.1, 17.11], [1.48, 8.1, 17.11], [2.84, 12.15, 17.11], [4.26, 14.53, 18.08], [1.42, 14.53, 18.08], [2.84, 8.81, 18.17], [0.0, 8.66, 18.21], [2.84, 13.47, 18.25], [0.0, 10.82, 18.39], [0.0, 14.87, 19.67], [2.84, 9.41, 19.81], [0.0, 12.71, 19.85], [2.84, 12.86, 19.9], [4.26, 10.48, 19.98], [1.42, 10.48, 19.98], [1.48, 12.15, 20.96], [4.2, 12.15, 20.96], [2.84, 8.1, 20.96], [1.46, 13.84, 21.99], [4.31, 13.84, 21.86], [2.86, 11.43, 21.96], [0.01, 11.61, 22.07], [2.91, 14.88, 22.11], [5.67, 9.45, 22.22], [0.02, 13.52, 23.54], [2.88, 10.89, 23.6], [5.65, 15.73, 23.71], [3.1, 15.21, 23.92], [1.48, 9.83, 23.74], [4.2, 9.71, 23.77], [4.38, 8.23, 24.91], [1.51, 8.42, 24.82], [2.82, 12.3, 24.56], [4.14, 13.91, 26.46], [1.28, 14.5, 25.52], [2.94, 8.65, 25.94], [0.16, 8.66, 25.99], [2.87, 13.86, 25.23], [0.07, 15.08, 27.4], [0.7, 8.36, 50.34], [4.97, 5.66, 50.34], [0.88, 10.16, 50.67], [4.8, 7.46, 50.68], [1.88, 5.55, 48.97], [3.8, 8.25, 48.97], [1.75, 7.7, 48.87], [3.92, 10.4, 48.87], [0.9, 8.28, 47.18], [4.77, 5.58, 47.18], [0.86, 10.21, 47.23], [4.82, 7.51, 47.23], [1.84, 5.57, 45.51], [3.83, 8.28, 45.51], [1.77, 7.72, 45.51], [3.9, 10.43, 45.51], [0.93, 8.27, 43.81], [4.75, 5.58, 43.81], [0.84, 10.2, 43.81], [4.84, 7.5, 43.81], [1.84, 5.57, 42.11], [3.83, 8.28, 42.11], [1.77, 7.72, 42.11], [3.9, 10.43, 42.11], [0.93, 8.27, 40.41], [4.75, 5.58, 40.41], [0.84, 10.2, 40.41], [4.84, 7.5, 40.41], [1.84, 5.57, 38.71], [3.83, 8.28, 38.71], [1.77, 7.72, 38.71], [3.9, 10.43, 38.71], [0.93, 8.27, 37.01], [4.75, 5.58, 37.01], [0.84, 10.2, 37.01], [4.84, 7.5, 37.01], [1.84, 5.57, 35.31], [3.83, 8.28, 35.31], [1.77, 7.72, 35.31], [3.9, 10.43, 35.31], [0.93, 8.27, 33.61], [4.75, 5.58, 33.61], [0.84, 10.2, 33.61], [4.84, 7.5, 33.61], [1.89, 5.56, 31.93], [3.82, 8.25, 31.87], [1.74, 7.71, 31.95], [3.82, 10.4, 31.98], [0.83, 8.21, 30.29], [4.86, 5.6, 30.25], [0.65, 10.14, 30.19], [4.72, 7.53, 30.09], [2.19, 5.32, 28.54], [3.31, 8.66, 28.13], [1.71, 7.47, 28.74], [3.6, 10.66, 28.6], [0.7, 13.76, 50.34], [4.97, 11.06, 50.34], [0.88, 15.56, 50.67], [4.8, 12.86, 50.68], [1.88, 10.95, 48.97], [3.8, 13.65, 48.97], [1.75, 13.1, 48.87], [3.92, 15.8, 48.87], [0.9, 13.68, 47.18], [4.77, 10.98, 47.18], [0.86, 15.61, 47.23], [4.82, 12.91, 47.23], [1.84, 10.97, 45.51], [3.83, 13.68, 45.51], [1.77, 13.13, 45.51], [3.9, 15.83, 45.51], [0.93, 13.67, 43.81], [4.75, 10.98, 43.81], [0.84, 15.6, 43.81], [4.84, 12.9, 43.81], [1.84, 10.97, 42.11], [3.83, 13.68, 42.11], [1.77, 13.13, 42.11], [3.9, 15.83, 42.11], [0.93, 13.67, 40.41], [4.75, 10.98, 40.41], [0.84, 15.6, 40.41], [4.84, 12.9, 40.41], [1.84, 10.97, 38.71], [3.83, 13.68, 38.71], [1.77, 13.13, 38.71], [3.9, 15.83, 38.71], [0.93, 13.67, 37.01], [4.75, 10.98, 37.01], [0.84, 15.6, 37.01], [4.84, 12.9, 37.01], [1.84, 10.97, 35.31], [3.83, 13.68, 35.31], [1.77, 13.13, 35.31], [3.9, 15.83, 35.31], [0.93, 13.67, 33.61], [4.75, 10.98, 33.61], [0.84, 15.6, 33.61], [4.84, 12.9, 33.61], [1.76, 10.95, 31.87], [3.79, 13.67, 31.93], [1.72, 13.11, 31.9], [3.94, 15.81, 31.95], [0.82, 13.7, 30.25], [4.56, 10.94, 30.26], [0.96, 15.63, 30.08], [4.73, 12.88, 30.19], [1.5, 11.08, 28.54], [3.49, 13.43, 28.54], [1.41, 13.14, 28.48], [3.96, 15.57, 28.74], [0.7, 2.96, 50.34], [4.97, 0.26, 50.34], [0.88, 4.76, 50.67], [4.8, 2.05, 50.68], [1.88, 0.15, 48.97], [3.8, 2.85, 48.97], [1.75, 2.3, 48.87], [3.92, 5.0, 48.87], [0.9, 2.88, 47.18], [4.77, 0.18, 47.18], [0.86, 4.81, 47.23], [4.82, 2.11, 47.23], [1.84, 0.17, 45.51], [3.83, 2.88, 45.51], [1.77, 2.32, 45.51], [3.9, 5.03, 45.51], [0.93, 2.87, 43.81], [4.75, 0.17, 43.81], [0.84, 4.8, 43.81], [4.84, 2.1, 43.81], [1.84, 0.17, 42.11], [3.83, 2.88, 42.11], [1.77, 2.32, 42.11], [3.9, 5.03, 42.11], [0.93, 2.87, 40.41], [4.75, 0.17, 40.41], [0.84, 4.8, 40.41], [4.84, 2.1, 40.41], [1.84, 0.17, 38.71], [3.83, 2.88, 38.71], [1.77, 2.32, 38.71], [3.9, 5.03, 38.71], [0.93, 2.87, 37.01], [4.75, 0.17, 37.01], [0.84, 4.8, 37.01], [4.84, 2.1, 37.01], [1.84, 0.17, 35.31], [3.83, 2.88, 35.31], [1.77, 2.32, 35.31], [3.9, 5.03, 35.31], [0.93, 2.87, 33.61], [4.75, 0.17, 33.61], [0.84, 4.8, 33.61], [4.84, 2.1, 33.61], [1.86, 0.14, 31.87], [3.91, 2.85, 31.87], [1.86, 2.3, 31.98], [3.96, 5.01, 31.9], [1.12, 2.84, 30.27], [4.85, 0.11, 30.29], [0.95, 4.78, 30.19], [5.03, 2.04, 30.19], [2.37, 0.56, 28.13], [4.18, 2.98, 28.54], [2.08, 2.56, 28.6], [4.26, 5.04, 28.48]], "largest_force_eV_per_A": 0.078}, "run_times": ["structure search with the learned potential PET-MAD and D3 (318 atoms): 853 s on 16 vCPUs (Intel Xeon).", "r²SCAN+rVV10 potentials and edges of a bulk crystal in our DFT code, 2 runs (8 to 30 atoms): 4 to 7 s each on 16 vCPUs (AMD EPYC).", "HSE06 band edges of a bulk crystal in our DFT code (30 atoms): 16 s on 60 vCPUs (AMD EPYC).", "HSE06 band edges of a bulk crystal in our DFT code (8 atoms): 22 s on 16 vCPUs (AMD EPYC).", "r²SCAN+rVV10 relaxation of a slab in our DFT code, 2 runs (318 atoms): 1,757 to 2,436 s each on 60 vCPUs (Intel Xeon).", "r²SCAN+rVV10 single point of a slab in our DFT code, 2 runs (318 atoms): 257 to 655 s each on 60 vCPUs (Intel Xeon).", "r²SCAN+rVV10 relaxation of a slab in our DFT code, 3 runs (150 to 168 atoms): 177 to 768 s each on 16 vCPUs (Intel Xeon).", "r²SCAN+rVV10 single point of a slab in our DFT code, 3 runs (150 to 168 atoms): 74 to 210 s each on 16 vCPUs (AMD EPYC, Intel Xeon)."]}